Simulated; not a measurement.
{"reaction": "Pt(CH3)2(cod) + CH3OH → Pt(CH3O)(CH3)(cod) + CH4", "what": "Protolysis in the gas: the CH3O of CH3OH takes the place of CH3 on Pt, and that leaves with its H.", "abbreviations": {"cod": "1,5-cyclooctadiene, C8H12"}, "about": "One reaction of two uncharged molecules in the gas. The first is a precursor for atomic layer or chemical vapour deposition, a fragment of one or the product of its earlier exchanges, and the other a co-reactant, etchant, by-product or radical that it may meet. Such reactions run where doses overlap, and are only analogues of those on a surface. The reaction was listed by rule, so the same pair may react faster in another way, and its molecules may never have been made. Each is taken as a monomer, though some, such as BH3 and many of Al's, dimerise. Formulas show which atoms are joined, and no multiple bonds.", "method": {"program": "PySCF 2.15.1, in Gaussian basis sets with density fitting. Elements beyond Kr have scalar-relativistic core potentials, and lighter ones no relativity.", "search": "The learned potential OrbMol-v2 searched each molecule's shapes, conformers and spins. It sought the path from random guesses with the bonds half made, and by drawing the free molecules together, and followed each saddle down on both sides. Isomers of one complex are taken to interconvert freely.", "structures": "The lowest few forms of each molecule and the lowest path's saddles were relaxed in ωB97X-D3(BJ), in def2-TZVP with def2-SVP on C and H. So were that path's intermediates, and the reactants' complex and the deepest one where the potential binds them by over 34 kJ/mol, in one whole spin. That functional also gave the harmonic vibrations (by finite differences), the dipoles, the Mayer bond orders and the Hirshfeld charges, whose free atoms are spherical, spin-restricted Hartree–Fock ones.", "energies": "Single points on those structures in def2-TZVPD, with no counterpoise correction. ωB97M-V is the main method, and each molecule has the spin that is lowest in it. Open shells are unrestricted, and so is a singlet saddle, pair's complex or molecule with a partly filled d shell, where ωB97X-D3(BJ) finds that lower. Those states were tested for stability only in that functional, from which the others start. The d⁰ molecules of Cr, Ru and Os were tested too, unless a doubt says otherwise, but are taken as open shells only where all four functionals prefer that by 8 kJ/mol or more, since exact exchange favours it. Other singlet molecules are restricted and untested. r²SCAN has no exact exchange, and usually puts barriers too low. Spin–orbit coupling is left out, but for the levels of free O, OH and halogen atoms, which are from separate first-order PBE0 runs in our DFT code.", "thermal_terms": "Ideal gases at 1 bar, of rigid rotors with unscaled harmonic vibrations, each in one conformer. The entropy of modes under about 100 cm⁻¹ is damped by Grimme's formula. All the methods share these terms.", "rates": "Transition-state theory from the free reactants over each saddle, with Eckart's tunnelling. That is in series with their meeting, as hard spheres 5 Å across, and with the products' parting, by detailed balance with such a meeting (or for a single product, with its falling apart at kT/h). They're forward rates, in the limit of high pressure, with any complex in a steady state. An error of 10 kJ/mol changes one eightfold at 300 °C. The shared entropies' error can be tenfold too, and isn't in the spread."}, "known_errors": ["Against measurements on small molecules, ωB97M-V missed three of our five marks. Its reaction enthalpies are off by 7 kJ/mol on average (8%) in 27 cases with no transition metal, which passed, and by 20 (24%) in 14 with one, which missed. Its 16 rates of abstraction are off threefold on average, which passed. Its 12 other rates are off twentyfold, and their changes between like cases by 106%, which missed. The worst are its only two of transition metals: Ti(NMe2)4 with NH3 is ten million times too slow, for no known reason, and Fe(CO)4 with H2, which changes spin, 20,000 times too fast. Its 20 activation energies are off by 7 kJ/mol (42%), which missed. In that order CCSD(T), which lacks that Ti case, is off by 6%, 16%, elevenfold, eightfold and 21%. Four more cases have no calculated rate. Nearly all the rates are of silanes and germanes, and none is of Mo, W, Ru, Rh or Ir, nor of an exchange between centres, a silylation, an addition to an oxo or a transfer of O.", "In 47 random cases with a rate, most of them small, a separate search from other random starts gave one over ten times higher in 1 (2%), by 300,000 times, and over ten times lower in 2.", "DFT refines only the potential's lowest saddle for a stage, unless that fails. "], "molecules": {"Pt(CH3)2(cod)": {"spin": "singlet", "reacting_bonds": ["Pt–C 2.06 Å, order 0.93"], "charges_e": ["Pt +0.36"], "dipole_D": 3.82, "symmetry_number": 2}, "CH3OH": {"spin": "singlet", "reacting_bonds": ["H–O 0.96 Å, order 0.98"], "dipole_D": 1.78, "symmetry_number": 1}, "Pt(CH3O)(CH3)(cod)": {"spin": "singlet", "reacting_bonds": ["Pt–O 1.97 Å, order 0.70"], "charges_e": ["Pt +0.44"], "dipole_D": 4.0, "symmetry_number": 1}, "CH4": {"spin": "singlet", "reacting_bonds": ["H–C 1.10 Å, order 1.00"], "dipole_D": 0.0, "symmetry_number": 12}}, "reaction_enthalpy_at_298_K_kJ_mol": {"ωB97M-V": -26.5, "PW6B95-D3(BJ)": -33.1, "PBE0-D3(BJ)": -26.9, "r²SCAN-D4": -41.3, "range": "14.8 kJ/mol, 46% of their mean size", "signs": "agree"}, "of_which_zero_point_kJ_mol": -0.8, "reaction_entropy_at_298_K_J_mol_K": -31.9, "ωB97M-V_reaction_free_energy_at_1_bar_kJ_mol": {"100 °C": -14.5, "200 °C": -11.1, "300 °C": -7.6, "400 °C": -4.0}, "paths": [{"whole_spin": "singlet", "tries": 176, "path": "The lowest found. A lower one may exist.", "stages": [{"saddle_between": "the reactants' complex and the products' complex, by descents on the potential, whose saddle is like this one", "imaginary_mode_cm-1": "1362i", "enthalpy_over_the_free_reactants_at_298_K_kJ_mol": {"ωB97M-V": 123.5, "PW6B95-D3(BJ)": 123.9, "PBE0-D3(BJ)": 115.5, "r²SCAN-D4": 103.8, "range": "20.1 kJ/mol, 17% of their mean size", "signs": "agree"}, "of_which_zero_point_kJ_mol": -6.0, "entropy_at_298_K_J_mol_K": -177.8, "parting": ["Pt–C 2.41 Å, order 0.48", "H–O 1.24 Å, order 0.41"], "forming": ["Pt–O 2.27 Å, order 0.29", "H–C 1.39 Å, order 0.48"], "charge_on_the_first_reactants_atoms_e": 0.19, "structure_Å": "Pt 0.00 0.00 0.00; C 1.07 -0.35 -2.12; H 2.05 -0.85 -2.26; H 0.87 0.29 -2.99; H 0.31 -1.14 -2.15; C -1.38 1.14 -0.99; H -1.19 1.12 -2.07; H -2.41 0.79 -0.81; H -1.30 2.18 -0.63; C -1.47 -1.22 0.78; H -2.36 -1.22 0.14; C -1.30 -0.05 1.61; H -2.07 0.72 1.51; C -0.59 -0.02 2.95; H -1.27 -0.37 3.75; H -0.37 1.04 3.18; C 0.72 -0.82 2.96; H 0.54 -1.87 3.24; H 1.39 -0.41 3.74; C 1.45 -0.76 1.64; H 2.24 -0.01 1.53; C 1.36 -1.73 0.66; H 2.13 -1.74 -0.11; C 0.43 -2.93 0.69; H 0.88 -3.73 1.30; H 0.38 -3.32 -0.34; C -0.99 -2.61 1.18; H -1.07 -2.73 2.27; H -1.68 -3.36 0.76; C 1.42 2.80 -0.78; H 0.83 3.35 -0.02; H 2.36 3.35 -0.94; H 0.85 2.83 -1.72; O 1.68 1.49 -0.35; H 1.46 0.65 -1.24"}]}], "rates": {"°C": [100, 200, 300, 400], "log10_rate_constant_cm3_per_molecule_and_s": {"ωB97M-V": [-32.4, -28.8, -26.4, -24.7], "PW6B95-D3(BJ)": [-32.4, -28.9, -26.5, -24.7], "PBE0-D3(BJ)": [-31.2, -27.9, -25.7, -24.1], "r²SCAN-D4": [-29.6, -26.6, -24.6, -23.1], "range": [2.8, 2.3, 1.9, 1.6]}, "ωB97M-V_log10_chance_per_collision": [-23.0, -19.5, -17.1, -15.4], "ωB97M-V_limited_at_300_°C_by": "a saddle", "ωB97M-V_tunnelling_factor_at_the_highest_saddle": [4.4, 2.3, 1.7, 1.5]}, "run_times": ["search over shapes, conformers and spins, with the learned potential OrbMol-v2, 2 runs (29 to 30 atoms): 180 to 218 s each on 16 vCPUs (AMD EPYC).", "ωB97X-D3(BJ) relaxations and vibrations, and single points in four functionals, in PySCF (29 atoms): 2,460 s on 8 vCPUs (AMD EPYC).", "search over shapes, conformers and spins, with the learned potential OrbMol-v2, 2 runs (5 to 6 atoms): 9 to 12 s each on 4 vCPUs (AMD EPYC, Intel Xeon).", "ωB97X-D3(BJ) relaxations and vibrations, and single points in four functionals, in PySCF, 2 runs (5 to 6 atoms): 15 to 31 s each on 4 vCPUs (AMD EPYC).", "ωB97X-D3(BJ) relaxations and vibrations, and single points in four functionals, in PySCF (30 atoms): 3,354 s on 16 vCPUs (AMD EPYC).", "search for a reaction's path, with the learned potential OrbMol-v2, 2 runs (35 atoms): 2,030 to 2,133 s each on 16 vCPUs (AMD EPYC).", "ωB97X-D3(BJ) saddle search and vibrations, and single points in four functionals, in PySCF (35 atoms): 6,689 s on 16 vCPUs (AMD EPYC)."]}